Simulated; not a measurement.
{"formula": "NaH3F4", "space_group": "R-3c", "property": "Bader charges", "method": {"name": "r²SCAN, with Bader's analysis of the density", "program": "our DFT code", "known_error": "In our tests on over 100 crystals, our DFT code's and VASP's mean charges of an element differed by 0.01 e in the median, and by about 0.3 e at most, in perchlorates, where our DFT code's match a calculation with all the electrons."}, "notes": ["A Bader charge is not an oxidation state: in a salt it's usually smaller, and in an alloy it also counts how the atoms share the space.", "Our own script averages the atoms' charges, and gives any maximum of the density on a bond between two like atoms of a non-metal or metalloid to those atoms.", "The remaining notes are on the crystal's structure and ground state.", "The gap of a halide in r²SCAN is typically 25 to 35% too narrow, by our tests."], "caution": "The crystal's structure or ground state is in some doubt; see the notes after the results.", "structure": {"cell": {"a": 6.438, "c": 13.191}, "sites": [["Na", "6b", 0, 0, 0], ["H", "18e", 0.2116, 0, 0.25], ["F", "6a", 0, 0, 0.25], ["F", "18e", 0.3663, 0, 0.25]], "relaxed_in": "r²SCAN", "starting_structure": "a guess, made by putting other elements into another crystal's structure, and relaxing or resizing it with learned potentials"}, "values": {"mean_charges_e": {"Na": 0.92, "H": 0.75, "F": -0.79}, "mean_basin_volumes_Å3": {"Na": 8.5, "H": 0.9, "F": 16.9}}, "ground_state": {"method": "r²SCAN", "program": "our DFT code", "energy_above_hull_meV_per_atom": 0, "magnetic_order": "none"}, "notes_on_the_results": {"notes": ["The remaining notes are on the crystal's structure and ground state.", "The crystal's relaxation moved far from the starting structure."]}, "run_times": {"this_property": ["Our DFT code, r²SCAN single point with Bader charges (16 atoms, 7×7×7 k-mesh): 15 s on 4 vCPUs (Intel Xeon)."]}}